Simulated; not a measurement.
{"series": "Defects between the sites in silicon, at the charge +1", "what_changes": "the guest", "about": "These values are gathered from the members' own records, and the series may have further members that aren't given here. A pair of members is compared in the methods that have both. The methods disagree on it if two put it in opposite orders, each by more than any stated margin, and it's otherwise too close to tell if one is within that margin. Signs are counted likewise. A percentage is null where the mean size is within the margin. Agreement between methods doesn't show that they're right.", "quantities": [{"quantity": "the relaxation volume with the Fermi level tied to the conduction band's edge, in Å³", "methods_and_checks": ["Plane-wave PAW DFT, from supercells' stresses, with each method on its own lattice. Against measurements, and as a share of their mean size, HSE06 missed the volumes of 12 dopants in Si, Ge, GaAs and diamond by 20% on average, the pressure shifts of 16 levels in Si, Ge, GaAs and InP by 19%, and the traceless dipoles of 6 defects in Si and diamond by 26%, with every clear sign right. Most of those levels' shifts are largely the band's own. No other host was checked, and so no oxide or nitride."], "members": [{"member": "an interstitial Ag", "HSE06": 11.6, "DD-r²SCAN": 11.4, "r²SCAN": 11.4}, {"member": "an interstitial Al", "HSE06": 9.8, "DD-r²SCAN": 9.3, "r²SCAN": 9.1}, {"member": "an interstitial As", "HSE06": 20.1, "DD-r²SCAN": 20.6, "r²SCAN": 20.7}, {"member": "an interstitial Au", "HSE06": 15.5, "DD-r²SCAN": 15.7, "r²SCAN": 15.8}, {"member": "an interstitial B", "HSE06": -6.1, "DD-r²SCAN": -6.1, "r²SCAN": -6.4}, {"member": "an interstitial Be", "HSE06": 1.8, "DD-r²SCAN": 2.1, "r²SCAN": 2.0}, {"member": "an interstitial C", "HSE06": 6.6, "DD-r²SCAN": 6.8, "r²SCAN": 6.7}, {"member": "an interstitial Ca", "HSE06": 18.3, "DD-r²SCAN": 18.9, "r²SCAN": 19.0}, {"member": "an interstitial Cl", "HSE06": 17.7, "DD-r²SCAN": 18.2, "r²SCAN": 18.3}, {"member": "an interstitial Co", "HSE06": 1.6, "DD-r²SCAN": 0.9, "r²SCAN": 0.0}, {"member": "an interstitial Cr", "HSE06": 6.0, "DD-r²SCAN": 5.6, "r²SCAN": 4.8}, {"member": "an interstitial Cu", "HSE06": 3.4, "DD-r²SCAN": 2.8, "r²SCAN": 2.7}, {"member": "an interstitial F", "HSE06": 10.9, "DD-r²SCAN": 10.8, "r²SCAN": 10.8}, {"member": "an interstitial Fe", "HSE06": 2.7, "DD-r²SCAN": 1.9, "r²SCAN": 0.9}, {"member": "an interstitial Ga", "HSE06": 12.1, "DD-r²SCAN": 11.5, "r²SCAN": 11.3}, {"member": "an interstitial H", "HSE06": 6.5, "DD-r²SCAN": 6.5, "r²SCAN": 6.5}, {"member": "an interstitial Hf", "HSE06": 11.1, "DD-r²SCAN": 11.3, "r²SCAN": 11.0}, {"member": "an interstitial Ir", "HSE06": 10.8, "DD-r²SCAN": 10.9, "r²SCAN": 10.8}, {"member": "an interstitial Li", "HSE06": 3.3, "DD-r²SCAN": 3.6, "r²SCAN": 3.6}, {"member": "an interstitial Mg", "HSE06": 9.4, "DD-r²SCAN": 9.4, "r²SCAN": 9.4}, {"member": "an interstitial Mn", "HSE06": 4.4, "DD-r²SCAN": 3.7, "r²SCAN": 2.8}, {"member": "an interstitial Mo", "HSE06": 2.2, "DD-r²SCAN": 2.5, "r²SCAN": 2.2}, {"member": "an interstitial N", "HSE06": 3.2, "DD-r²SCAN": 3.4, "r²SCAN": 3.4}, {"member": "an interstitial Na", "HSE06": 11.7, "DD-r²SCAN": 11.9, "r²SCAN": 12.1}, {"member": "an interstitial Nb", "HSE06": 6.8, "DD-r²SCAN": 7.3, "r²SCAN": 7.0}, {"member": "an interstitial Os", "HSE06": -1.0, "DD-r²SCAN": -1.0, "r²SCAN": -1.2}, {"member": "an interstitial Pt", "HSE06": 11.9, "DD-r²SCAN": 12.1, "r²SCAN": 12.2}, {"member": "an interstitial Re", "HSE06": -1.0, "DD-r²SCAN": -0.8, "r²SCAN": -1.0}, {"member": "an interstitial Rh", "HSE06": 2.2, "DD-r²SCAN": 2.0, "r²SCAN": 1.7}, {"member": "an interstitial Ru", "HSE06": -0.3, "DD-r²SCAN": -0.4, "r²SCAN": -0.6}, {"member": "an interstitial Sc", "HSE06": 10.8, "DD-r²SCAN": 11.2, "r²SCAN": 11.1}, {"member": "an interstitial Ta", "HSE06": 6.1, "DD-r²SCAN": 6.2, "r²SCAN": 6.0}, {"member": "an interstitial Tc", "HSE06": -0.8, "DD-r²SCAN": -0.6, "r²SCAN": -0.8}, {"member": "an interstitial Ti", "HSE06": 6.0, "DD-r²SCAN": 6.3, "r²SCAN": 5.9}, {"member": "an interstitial W", "HSE06": 1.9, "DD-r²SCAN": 2.1, "r²SCAN": 1.8}, {"member": "an interstitial Y", "HSE06": 20.0, "DD-r²SCAN": 20.9, "r²SCAN": 20.9}, {"member": "an interstitial Zn", "HSE06": 8.1, "DD-r²SCAN": 7.6, "r²SCAN": 7.4}, {"member": "an interstitial Zr", "HSE06": 12.9, "DD-r²SCAN": 13.5, "r²SCAN": 13.4}, {"member": "an interstitial vanadium", "HSE06": 4.5, "DD-r²SCAN": 4.1, "r²SCAN": 3.4}], "agreement": {"margin": 0.7, "all methods": {"on_each_member's_sign": {"agree": 36, "disagree": 0, "too_close_to_tell": 3}, "on_each_pair's_order": {"agree": 663, "disagree": 3, "too_close_to_tell": 75}}, "DD-r²SCAN against HSE06": {"on_each_member's_sign": {"agree": 37, "disagree": 0, "too_close_to_tell": 2}, "on_each_pair's_order": {"agree": 668, "disagree": 0, "too_close_to_tell": 73}, "mean_difference": 0.0359, "mean_absolute_difference_as_percent_of_the_mean_size": 4.3, "mean_absolute_difference_in_changes_between_members_as_percent_of_their_mean_size": 6.5}, "r²SCAN against HSE06": {"on_each_member's_sign": {"agree": 37, "disagree": 0, "too_close_to_tell": 2}, "on_each_pair's_order": {"agree": 665, "disagree": 3, "too_close_to_tell": 73}, "mean_difference": -0.169, "mean_absolute_difference_as_percent_of_the_mean_size": 5.9, "mean_absolute_difference_in_changes_between_members_as_percent_of_their_mean_size": 9.8}}}]}